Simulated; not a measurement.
{"property": "nucleation of a metal on a surface: a small cluster, flat against heaped", "metal": "Al", "atoms": 3, "substrate": "α-cristobalite SiO₂(101) with 4.9 F per nm²", "series": ["Al clusters on α-cristobalite SiO₂(101) with 4.9 F per nm², by the number of atoms", "Clusters of 3 atoms on α-cristobalite SiO₂(101) with 4.9 F per nm², by the metal", "Clusters of 3 Al atoms, by the substrate"], "slab": "The slab was cut from the bulk crystal, with two sheets of tetrahedra. Its lowest layers are held at the bulk's places, and their cut bonds are capped with H. Its top was annealed with the learned potential PET-MAD-S 1.6, and r²SCAN+rVV10 then chose among several forms. Its cell has 104 atoms.", "method": "Plane-wave PAW DFT, with a dipole correction, a 2×2 k-mesh and 0.03 eV of Gaussian smearing, from which the energies are extrapolated to none. r²SCAN+rVV10 (cutoff 570 eV) chose the structures. PBEsol (510 eV) and rev-vdW-DF2 (510 eV) relaxed those again wherever they give a value, with no wider search. All are on r²SCAN+rVV10's lattice. In the DFT code each final energy had a search for lower electronic states with collinear spins, which doesn't try every magnetic order. There is no spin–orbit, zero-point or thermal term, and no vibrations were calculated. The free atom is in each method's lowest state, which needn't be the real atom's.", "search": "The learned potentials PET-MAD-S v1.6.0 and PET-OMat-S v1.0.0 (with D3) and a third one relaxed 370 random, grown and altered starts, and any that split or came within 4.3 Å of its periodic image was dropped. r²SCAN+rVV10 at 450 eV on a 1×1 k-mesh shifted off Γ began to relax 19 of their low structures, and went on with 9, of which 5 had the full settings. A potential also chose some of the relaxations' steps, but every structure here ends on DFT's own forces (at most 0.06 eV/Å, or 0.08 in the other relaxed methods).", "definitions": "A cluster is heaped if an atom sits on top of others, or stands over 1.2 Å above one and clearly further from the slab, so an upright one counts. Any other is called flat, and can be tilted, puckered or even three-dimensional. Either may be a saddle. One under which a bond of the slab has parted counts apart, as reacted. Reactions, alloying and defects weren't searched for. But for their difference, the energies are of the lower of flat and heaped, and a positive binding is a gain.", "known_errors": "This method missed our own marks against measurements. In r²SCAN+rVV10, dimers' binding on metals had a median error of 47% (0.09 eV; always guessing the measured median gives 34%), too strong in 6 of 14, with the right sign in 10 of 11 changes over 0.1 eV. Lone atoms' binding, nearly all on metals, had a median error of 26% (0.53 eV; always guessing the measured median gives 15%), too strong in 21 of 26, with the right sign in 48 of 62 changes over 0.1 eV. Whether the flat cluster of six is the lower gave the observed wetting in 50 of 59 pairs, and wrongly said 'wets' in 9 and 'does not wet' in 0, while guessing that metals alone are wetted gets 50. No nitride, silica or passivated face was among these. A search of twice the effort from another seed, on 25 random pairs of this sort, ended over 0.1 eV lower for 8 of 129 structures and as much higher for 1 (by at most 1.2 eV, or 11% of that one's binding against free atoms). It found 6 forms that the first hadn't, and missed 3. With a denser mesh (and a metal one layer thicker) or a wider sheet, the binding per atom of 12 clusters of four against free atoms moved by at most 0.09 eV (2%). Heaped less flat moved by at most 0.11 eV (10% of its mean size), but for one case whose new search missed the lowest heap, by 2.0 eV.", "doubts": ["Some of these results are doubtful; see the notes after them."], "energies_eV": {"heaped less flat, for the whole cluster (positive if flat is lower)": {"r²SCAN+rVV10": 0.12, "PBEsol": 0.07, "rev-vdW-DF2": 0.12}, "binding per atom, against lone adatoms": {"r²SCAN+rVV10": 1.27, "PBEsol": 1.37, "rev-vdW-DF2": 1.14}, "binding of the last atom, against a lone adatom": {"r²SCAN+rVV10": 2.36, "PBEsol": 2.56, "rev-vdW-DF2": 2.08}, "energy per atom over the bulk metal": {"r²SCAN+rVV10": 2.23, "PBEsol": 2.27, "rev-vdW-DF2": 1.96}, "binding per atom, against free atoms": {"r²SCAN+rVV10": 1.51, "PBEsol": 1.53, "rev-vdW-DF2": 1.38}}, "agreement_on_the_sign": {"heaped less flat, for the whole cluster (positive if flat is lower)": "all 3 methods agree", "binding per atom, against lone adatoms": "all 3 methods agree"}, "reacted_over_the_lowest_intact_in_r²SCAN+rVV10_eV": -1.72, "structures_in_r²SCAN+rVV10": {"surface_cell_ang": [[12.86, 0.0], [-2.05, 12.69]], "flat": {"shape": "planar", "raised_atoms": 0, "distances_between_neighbours_ang": [2.5, 2.51, 2.51], "each_atom's_nearest_in_the_slab_ang": ["F 3.67", "F 3.49", "F 3.51"], "heights_over_the_clean_slab's_highest_atom_but_H_ang": [2.08, 2.2, 1.97], "largest_move_of_a_slab_atom_but_H_ang": 0.09, "bader_charge_e": 0.12, "atoms'_Hirshfeld_moments_muB": [0.3, 0.3, 0.3], "moment_of_the_cell_muB": 1.0, "highest_filled_and_lowest_empty_level_on_the_mesh_from_the_vacuum_eV": [-4.6, -3.61], "binding_within_the_cluster_lifted_off_and_frozen_eV": 4.2, "binding_of_that_frozen_cluster_to_the_slab_eV": 0.34, "distance_to_its_periodic_image_ang": 10.5, "atoms_from_its_middle_ang": ["Al 1.42 -0.30 0.00", "Al -0.96 -1.07 0.12", "Al -0.46 1.37 -0.12"], "nearest_slab_atoms_ang": ["F 0.05 -3.58 -2.09", "F 1.89 2.28 -2.57", "F -3.69 -0.36 -2.08", "O -2.18 1.18 -3.49", "O 1.57 -2.04 -3.49"]}, "heaped": {"shape": "planar", "raised_atoms": 1, "distances_between_neighbours_ang": [2.49, 2.51, 2.53], "each_atom's_nearest_in_the_slab_ang": ["F 3.56", "F 3.45", "F 4.74"], "heights_over_the_clean_slab's_highest_atom_but_H_ang": [1.51, 3.03, 3.77], "largest_move_of_a_slab_atom_but_H_ang": 0.04, "bader_charge_e": 0.08, "atoms'_Hirshfeld_moments_muB": [0.3, 0.3, 0.3], "moment_of_the_cell_muB": 1.0, "highest_filled_and_lowest_empty_level_on_the_mesh_from_the_vacuum_eV": [-4.49, -3.51], "binding_within_the_cluster_lifted_off_and_frozen_eV": 4.2, "binding_of_that_frozen_cluster_to_the_slab_eV": 0.22, "distance_to_its_periodic_image_ang": 10.8, "atoms_from_its_middle_ang": ["Al 0.62 -0.39 -1.26", "Al -1.39 -0.31 0.26", "Al 0.77 0.70 1.00"], "nearest_slab_atoms_ang": ["F -2.98 -0.76 -2.77", "F 2.57 1.85 -3.23", "O -1.46 0.78 -4.17", "F 0.75 -3.93 -2.77", "O 2.27 -2.40 -4.17"]}, "reacted": {"shape": "planar", "distances_between_neighbours_ang": [2.49, 2.53, 2.81], "each_atom's_nearest_in_the_slab_ang": ["F 1.65", "Si 2.95, O 3.24", "Si 2.57"], "heights_over_the_clean_slab's_highest_atom_but_H_ang": [0.6, 1.38, 1.01], "slab_bonds_parted": {"F–Si": 1}, "largest_move_of_a_slab_atom_but_H_ang": 3.99, "atoms'_Hirshfeld_moments_muB": [0.1, 0.5, 0.3], "moment_of_the_cell_muB": 1.0, "highest_filled_and_lowest_empty_level_on_the_mesh_from_the_vacuum_eV": [-4.66, -3.27], "distance_to_its_periodic_image_ang": 10.2, "atoms_from_its_middle_ang": ["Al 1.34 0.74 -0.39", "Al -1.36 0.65 0.38", "Al 0.02 -1.38 0.01"], "nearest_slab_atoms_ang": ["F 2.61 1.78 -0.23", "O 1.09 0.91 -2.32", "Si -0.30 -0.19 -2.24", "Si 2.08 1.65 -3.41", "O -1.50 0.77 -2.85"]}}, "lone_adatom": {"binding_against_the_free_atom_eV": {"r²SCAN+rVV10": 0.24, "PBEsol": 0.16, "rev-vdW-DF2": 0.25}, "in_r²SCAN+rVV10": {"each_atom's_nearest_in_the_slab_ang": ["O 3.28"], "heights_over_the_clean_slab's_highest_atom_but_H_ang": [1.33], "largest_move_of_a_slab_atom_but_H_ang": 0.07, "bader_charge_e": 0.09, "atoms'_Hirshfeld_moments_muB": [0.9], "moment_of_the_cell_muB": 1.0, "highest_filled_and_lowest_empty_level_on_the_mesh_from_the_vacuum_eV": [-3.56, -2.72]}}, "free_atom's_unpaired_electrons": {"r²SCAN+rVV10": 1.0, "PBEsol": 1.0, "rev-vdW-DF2": 1.0, "HSE06+D3(BJ)": 1.0}, "bulk_metal_cohesive_energy_eV": {"r²SCAN+rVV10": 3.74, "PBEsol": 3.81, "rev-vdW-DF2": 3.35}, "clean_slab_in_r²SCAN+rVV10": {"band_edges_from_the_vacuum_on_a_2x2_mesh_through_Gamma_eV": [-9.39, -2.32]}, "other_runs": "Those of the lone adatom, the clean slab and the other references are in this pair's record of two atoms, and each smaller cluster's in its own.", "notes_on_the_results": {"doubts": ["With 2 and 3 Al a reacted structure lies lower in r²SCAN+rVV10, so the intact ones that the energies use are only metastable."]}, "run_times": ["relaxations with a learned potential, and not DFT, 4 runs (107 atoms): 1 to 20 s each on one shared H100.", "search for a cluster's structures on the learned potential PET-MAD-S v1.6.0 (107 atoms): 440 s on 8 vCPUs (Intel Xeon).", "search for a cluster's structures on the learned potential PET-OMat-S v1.0.0 (107 atoms): 474 s on 8 vCPUs (AMD EPYC).", "r²SCAN+rVV10 points of a first look at a cluster, in the DFT code, 9 runs (107 atoms): 153 to 274 s each on 8 vCPUs (AMD EPYC, AMD EPYC 9755, Intel Xeon).", "r²SCAN+rVV10 points of a first look at a cluster (first steps chosen on PET-MAD-S v1.6.0, corrected to them), in the DFT code, 6 runs (107 atoms): 263 to 369 s each on 8 vCPUs (AMD EPYC, AMD EPYC 9755, Intel Xeon).", "r²SCAN+rVV10 points of a first look at a cluster (first steps chosen on PET-OMat-S v1.0.0, corrected to them), in the DFT code, 4 runs (107 atoms): 186 to 379 s each on 8 vCPUs (AMD EPYC, Intel Xeon).", "r²SCAN+rVV10 points that relax a cluster, in the DFT code, 7 runs (107 atoms): 125 to 470 s each on 8 vCPUs (AMD EPYC, Intel Xeon).", "r²SCAN+rVV10 points that relax a cluster (first steps chosen on PET-OMat-S v1.0.0, corrected to them), in the DFT code (107 atoms): 703 s on 8 vCPUs (AMD EPYC).", "r²SCAN+rVV10 points that relax a cluster (first steps chosen on PET-MAD-S v1.6.0, corrected to them), in the DFT code (107 atoms): 680 s on 8 vCPUs (AMD EPYC).", "r²SCAN+rVV10 points that relax a cluster, with the search for lower states, in the DFT code, 4 runs (107 atoms): 394 to 813 s each on 16 vCPUs (AMD EPYC, Intel Xeon).", "r²SCAN+rVV10 points that relax a cluster, with the search for lower states (first steps chosen on PET-MAD-S v1.6.0, corrected to them), in the DFT code (107 atoms): 415 s on 16 vCPUs (AMD EPYC).", "PBEsol points that relax a cluster, with the search for lower states, in the DFT code, 2 runs (107 atoms): 260 to 284 s each on 16 vCPUs (Intel Xeon).", "rev-vdW-DF2 points that relax a cluster, with the search for lower states, in the DFT code, 2 runs (107 atoms): 162 to 511 s each on 16 vCPUs (AMD EPYC, AMD EPYC 9755).", "r²SCAN+rVV10 single points of a cluster lifted off its slab, with the search for lower states, in the DFT code, 2 runs (3 atoms): 255 to 276 s each on 8 vCPUs (Intel Xeon)."]}